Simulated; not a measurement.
{"material": "Pm-3m NbIr₃(110) on P-4m2 AlInP₂(100) [zincblende (110)]", "family": "metals on semiconductors and insulators", "design": {"substrate": "AlInP2", "film": "NbIr3", "fit": 1}, "method": "One abrupt interface between two stoichiometric slabs in vacuum, at 0 K, with the film strained to the substrate. Indices are on the axes of each space group's standard setting. Each crystal was relaxed beforehand in r²SCAN+rVV10 in VASP. The learned potential PET-MAD ranked its faces and endings, and with D3 chose the arrangement, and but for magnetic metals and some other magnets set the film's thinning and inner displacements and each slab's far face, which DFT holds as they are. r²SCAN+rVV10 in our DFT code (PAW, 480 eV, dipole correction) relaxed up to 6 Å on each side of the interface, and the same atoms of each slab alone, for up to three pairs of endings. The values are those of the pair with the highest work of separation less the cost of its two cuts, which is the potential's less what the bare slabs gain in DFT. Band edges are those of the unstrained bulk crystals in HSE06, plus any spin–orbit shift from r²SCAN in VASP, lined up by the atoms' potentials in each slab's middle, and followed to the interface along any field there.", "check_against_measurements": {"summary": "The barriers were compared with published measurements on 249 pairs, whatever face was measured and with a pair's two barriers related by its measured gap, and were 0.45 eV off for electrons and 0.53 for holes (root mean square), with the largest misses on wide gaps. Their differences between two substrates under one metal beat predicting none, though for electrons only narrowly without the gaps of over 5 eV, but those between two metals on one substrate didn't: they were 0.44 eV off against 0.38, though 70% of those measured at 0.2 eV or more had the right sign. The works were compared with those of 62 pairs, mostly from liquid drops on ceramics or glass and then raised by 28% (the median by which the solid metals' calculated surface energies exceed their liquids' measured surface tensions), and were 0.76 J/m² too high on average, most of all on nitrides, SiC and diamond, and their differences were worse than predicting none (1.04 against 0.54 J/m²). The dipole is unchecked. Where two metals' barriers were calculated to differ by 0.65 eV or more, the measured difference was typically a third of that, so a ranking of metals is the calculation's, and may not hold in real contacts. The 25 electron barriers that were calculated at 0.6 eV or less, with 1.5 eV or more for holes, were 0.5 eV too low on average. About a fifth of the library was added after this comparison: most of its magnets, ordered alloys and semimetals, every crystal of over 24 atoms, and those with Pr, Nd or a noble gas. Eleven electron barriers with those metals, seven of them Cr's, were then 0.77 eV off, or 0.43 without Cr on BN, which was 2.2 eV too low. Three more were stopped unfinished.", "properties": {"electron barrier": {"bar": "missed, with an error in a change of substrate of 0.63 eV, against a bar of 0.40 and 1.31 for predicting no change", "least_change_taken_as_resolved": "0.65 eV"}, "hole barrier": {"bar": "missed, with an error in a change of substrate of 0.80 eV, against a bar of 0.40 and 1.71 for predicting no change", "least_change_taken_as_resolved": "0.8 eV"}}, "failed": {"a barrier's change between two metals on one substrate": "an error of 0.44 eV, against a bar of 0.40 and 0.38 for predicting no change", "work of separation": "an error in a change of 1.04 J/m², against a bar of 0.45 and 0.54 for predicting no change"}}, "known_limit": "Against measurements of liquid metals on crystals with a gap, this method's works of separation did worse than predicting no change. They are those of ideal, clean faces, and can be many times the measured ones, above all on diamond, SiC and nitrides.", "warnings": ["Under this face, AlInP₂'s ordered cell has planes with unlike shares of In and Al, where a random alloy's are alike. So its bare levels and the values belong to this ordering and ending, and needn't be the alloy's.", "AlInP₂ is a small ordered cell, which stands for a crystal whose mixed atoms are usually disordered. Its gap and band edges may differ from a random one's by a few tenths of an eV.", "Nothing tests how far the two crystals would react in time, or whether this interface could be grown. Other faces, endings or oxygen contents can give very different values."], "caution": "Some of these results are doubtful; see the notes after them.", "substrate": {"formula": "AlInP2", "space_group": "P-4m2", "lattice_lengths_A": [4.0, 4.0, 5.688], "face": "(100)", "cells_in_the_ending": 1, "outer_planes_before_relaxing": "AlP, InP at 2.0 Å", "on_the_relaxed_bare_face": "each element's outermost atom lies at a depth of 0.0 Å for P, 0.7 Å for Al and 2.1 Å for In", "hse06_gap_eV": 2.19, "r2scan_rvv10_gap_without_spin_orbit_coupling_eV": 1.84, "spin_orbit_coupling_included": true, "bare_ionisation_energy_eV": 5.96, "bare_electron_affinity_eV": 3.77}, "film": {"formula": "NbIr3", "space_group": "Pm-3m", "lattice_lengths_A": [3.888, 3.888, 3.888], "face": "(110)", "cells_in_the_ending": 1, "outer_planes_before_relaxing": "Ir₂, NbIr at 1.4 Å, Ir₂ at 2.7 Å", "on_the_relaxed_bare_face": "each element's outermost atom lies at a depth of 0.0 Å for Ir and 1.2 Å for Nb", "note": "The lattice lengths are the unstrained crystal's, and the bare levels the strained film's.", "bare_work_function_eV": 4.57}, "fit": "1 cell of NbIr₃(110) on 1 of AlInP₂(100), with [001] along [010], in 22.7 Å² and 40 atoms; the film is strained by +3.5% and +2.9% in the plane and −1.2% along its normal", "values": {"electron_barrier_eV": 1.05, "hole_barrier_eV": 1.13, "work_of_separation_J_per_m2": 3.8, "shortest_distance_across_A": 2.18, "interface_dipole_eV": -0.25}, "standard_errors": {"work_of_separation_J_per_m2": 0.02, "electron_barrier_eV": 0.04, "hole_barrier_eV": 0.04, "interface_dipole_eV": 0.13, "shortest_distance_across_A": 0.02}, "definitions": {"electron_barrier_eV": "The substrate's conduction edge less the Fermi level.", "hole_barrier_eV": "The Fermi level less the substrate's valence edge.", "work_of_separation_J_per_m2": "The energy to part the interface into two relaxed slabs, with the film still strained.", "shortest_distance_across_A": "The shortest distance between an atom of the substrate and one of the film.", "interface_dipole_eV": "How far joining raises the film's levels against the substrate's, from where a common vacuum level puts them.", "standard_errors": "Rough allowances for tied endings, a field in a slab, charge in r²SCAN's bands or a semimetal's gap on the k-mesh. They aren't statistical, and leave out the method's own error."}, "search": ["the learned potential PET-MAD, with D3's dispersion, relaxed 32 placings of 4 pairs of endings, and has a work of separation of 3.80 J/m² for this one", "AlInP₂ ends, before relaxing and in one cell of its face, in AlP, InP at 2.0 Å", "NbIr₃ ends, before relaxing and in one cell of its face, in Ir₂, NbIr at 1.4 Å, Ir₂ at 2.7 Å", "AlInP₂'s indices are on its ordered cell's axes, and its (100) is the (110) face of its parent zincblende"], "other_endings": ["in the same DFT with AlInP₂ ending in InP, AlP at 2.0 Å, which ranks 0.04 J/m² behind: electron barrier 0.98 eV, hole barrier 1.21 eV, dipole +0.00 eV and work of separation 3.77 J/m², with a bare ionisation energy of 5.78 eV for AlInP₂ and Ir–P nearest across (its joined cell's furthest atom, of In, moved 0.92 Å; less sure, for the start of a reaction or of mixing)", "in the same DFT with NbIr₃ ending in NbIr, Ir₂ at 1.4 Å, NbIr at 2.7 Å, which ranks 0.63 J/m² behind: electron barrier 1.28 eV, hole barrier 0.91 eV, dipole −1.04 eV and work of separation 3.18 J/m², with a bare work function of 4.00 eV for NbIr₃ and Ir–P nearest across (its joined cell's furthest atom, of P, moved 2.05 Å; less sure, for a rearranged joined cell and the start of a reaction or of mixing)", "another pair of endings ties with the first, in this ranking or in the potential's alone, so its values could have come first"], "bonding": "shortest distance across 2.18 Å (Ir–P, the film's atom first); contacts within 1.17 times their covalent radii and 0.7 Å of both atoms' shortest: Ir–P 8.8 per nm² at 2.18–2.19 Å, Ir–Al 22.0 per nm² at 2.58–2.73 Å", "structure": {"cell_A": [[4.0, 0.0, 0.0], [0.0, 5.688, 0.0], [0.0, 0.0, 46.08]], "symbols": "In P Al P In P Al P In P Al P In P Al P In P Al P Nb Ir Ir Ir Nb Ir Ir Ir Nb Ir Ir Ir Nb Ir Ir Ir Nb Ir Ir Ir", "substrate_atoms": 20, "positions_from_the_learned_potential_A": [[3.99, 5.27, 7.7], [1.99, 3.94, 7.12], [2.0, 2.82, 9.2], [4.0, 1.53, 9.25], [0.0, 5.67, 11.29], [2.0, 4.11, 11.25], [2.0, 2.84, 13.26], [0.0, 1.55, 13.26], [0.0, 0.0, 15.26], [2.0, 4.14, 15.26], [2.0, 2.84, 17.26], [0.0, 1.55, 17.26], [0.0, 0.0, 19.26], [2.0, 4.14, 19.26], [2.0, 2.85, 21.28], [4.0, 1.58, 21.22], [0.0, 5.59, 23.07], [2.0, 4.07, 23.32], [2.0, 3.8, 25.79], [0.0, 1.06, 25.34], [1.99, 1.06, 38.96], [1.99, 3.89, 38.96], [3.99, 5.34, 37.89], [3.99, 2.45, 37.89], [1.99, 3.9, 36.43], [1.99, 1.06, 36.42], [3.99, 2.48, 35.08], [3.99, 5.32, 35.08], [1.99, 1.06, 33.72], [1.99, 3.9, 33.72], [3.99, 5.32, 32.35], [3.99, 2.48, 32.36], [1.99, 3.9, 31.02], [1.99, 1.06, 30.97], [3.99, 2.46, 29.64], [3.99, 5.34, 29.65], [1.99, 1.05, 28.27], [1.99, 3.9, 28.36], [4.0, 5.25, 26.94], [3.99, 2.55, 26.93]], "relaxed_positions_A": [[3.99, 5.27, 7.7], [1.99, 3.94, 7.12], [2.0, 2.82, 9.2], [4.0, 1.53, 9.25], [0.0, 5.67, 11.29], [2.0, 4.11, 11.25], [2.0, 2.84, 13.26], [0.0, 1.55, 13.26], [0.0, 0.0, 15.26], [2.0, 4.14, 15.26], [2.0, 2.84, 17.26], [0.0, 1.55, 17.26], [0.0, 0.0, 19.26], [2.0, 4.14, 19.26], [2.0, 2.86, 21.29], [4.0, 1.58, 21.23], [-0.0, 5.61, 23.09], [2.0, 4.08, 23.34], [2.0, 3.79, 25.8], [-0.0, 1.03, 25.38], [2.0, 1.05, 38.96], [1.99, 3.88, 38.97], [3.99, 5.33, 37.89], [3.99, 2.44, 37.89], [1.99, 3.89, 36.43], [1.99, 1.04, 36.42], [4.0, 2.47, 35.08], [4.0, 5.31, 35.09], [1.99, 1.05, 33.72], [2.0, 3.89, 33.72], [4.0, 5.31, 32.36], [3.99, 2.47, 32.36], [2.0, 3.88, 31.0], [2.0, 1.05, 31.0], [4.0, 2.42, 29.65], [4.0, 5.35, 29.66], [2.0, 1.03, 28.3], [2.0, 3.9, 28.38], [4.0, 5.23, 26.97], [4.0, 2.54, 26.95]], "largest_force_eV_per_A": 0.015}, "notes_on_the_results": {"warnings": ["The crystals have begun to react or mix, and the values include that. These atoms have lost at least half of their shortest bonds to their own crystal, and are bonded to the other: 1 Al of AlInP₂ (from P to Ir) and 1 P of AlInP₂ (from Al to Ir)."]}, "run_times": ["structure search with the learned potential PET-MAD and D3 (40 atoms): 156 s on 16 vCPUs (AMD EPYC).", "r²SCAN+rVV10 potentials and edges of a bulk crystal in our DFT code (4 atoms): 5 s on 16 vCPUs (AMD EPYC).", "HSE06 band edges of a bulk crystal in our DFT code (4 atoms): 7 s on 16 vCPUs (AMD EPYC).", "r²SCAN+rVV10 relaxation of a slab in our DFT code, 7 runs (20 to 40 atoms): 20 to 118 s each on 16 vCPUs (AMD EPYC, Intel Xeon).", "r²SCAN+rVV10 single point of a slab in our DFT code, 7 runs (20 to 40 atoms): 12 to 73 s each on 16 vCPUs (AMD EPYC, Intel Xeon)."]}